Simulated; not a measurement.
{"formula": "RbSr2NbO5", "space_group": "Immm", "property": "effective masses", "method": {"name": "r²SCAN without spin–orbit coupling or phonons, as the bare bands' conductivity masses, averaged over each edge's carriers at 300 K", "program": "The DFT code and BoltzTraP2 26.3.1", "known_error": "We have no test on bands as narrow as its holes', whose masses depend strongly on the functional, and whose real carriers often hop as small polarons, while in our tests the electrons' masses of 12 semiconductors were 8% off HSE06's."}, "notes": ["A carrier's mass is the harmonic mean over directions.", "The distance to the next band is the least at one k-point, among the states within 0.1 eV of the edge.", "Coordinates of k are in the reciprocal axes of the conventional cell.", "The remaining notes are on the crystal's structure and ground state.", "In a wide-gap oxide of Ti, V, Nb, Ta, Mo or W, the gap in r²SCAN is typically 0 to 15% below the measured edge of absorption, by our tests."], "structure": {"cell": {"a": 4.03, "b": 6.279, "c": 11.45}, "sites": [["Rb", "2a", 0, 0, 0], ["Sr", "4j", 0.5, 0, 0.277], ["Nb", "2c", 0.5, 0.5, 0], ["O", "2d", 0.5, 0, 0.5], ["O", "8l", 0, 0.214, 0.3708]], "relaxed_in": "r²SCAN", "starting_structure": "a guess, made by putting other elements into another crystal's structure, and relaxing or resizing it with learned potentials"}, "values": {"electron_mass_mₑ": 1.6, "electron_masses_by_direction_mₑ": {"along a": 0.79, "along c": 2.2, "along b": 5.7}, "electron_density_of_states_mass_mₑ": 3.0, "effective_density_of_conduction_states_at_300_K_per_cm3": 1.3e+20, "conduction_bottom_at": "Γ", "distance_to_the_next_conduction_band_eV": 0.01, "hole_mass_mₑ": 4.1, "hole_masses_by_direction_mₑ": {"along b": 1.8, "along c": 9.0, "along a": 16}, "hole_density_of_states_mass_mₑ": 7.7, "effective_density_of_valence_states_at_300_K_per_cm3": 5.4e+20, "valence_top_at": "near k = (0.2, 0, 1)", "distance_to_the_next_valence_band_eV": 0.14}, "ground_state": {"method": "r²SCAN", "program": "dft", "energy_above_hull_meV_per_atom": 6, "magnetic_order": "none"}, "run_times": {"this_property": ["r²SCAN single point with band energies, 2 runs (9 atoms, 72 k-points): 7 s (bands at 1 k-point) and 8 s (bands at 77 k-points) on 4 vCPUs.", "r²SCAN single point with band energies, 4 runs (9 atoms, 72 k-points): from 5 s (bands at 248 k-points) to 12 s (bands at 320 k-points) on 16 vCPUs (Intel Xeon), summing to 34 s.", "BoltzTraP2, band interpolation and Boltzmann transport (9 atoms, 6 bands, 574 irreducible k-points): 10 s on 4 vCPUs (AMD EPYC).", "Together these used 11 vCPU-minutes."]}}